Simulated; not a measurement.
{"material": "F-43m CdS(100) on Fm-3m LaN(100)", "family": "junctions of semiconductors and insulators", "design": {"substrate": "LaN", "film": "CdS F-43m", "fit": 1}, "method": "One abrupt interface between two stoichiometric slabs in vacuum, at 0 K, with the film strained to the substrate. Indices are on the axes of each space group's standard setting. Each crystal was relaxed beforehand in r²SCAN+rVV10 in VASP. The learned potential PET-MAD ranked its faces and endings, and with D3 chose the arrangement, and but for magnetic metals and some other magnets set the film's thinning and inner displacements and each slab's far face, which DFT holds as they are. r²SCAN+rVV10 in our DFT code (PAW, 480 eV, dipole correction) relaxed up to 6 Å on each side of the interface, and the same atoms of each slab alone, for up to three pairs of endings. The values are those of the pair with the highest work of separation less the cost of its two cuts, which is the potential's less what the bare slabs gain in DFT. Band edges are those of the unstrained bulk crystals in HSE06, plus any spin–orbit shift from r²SCAN in VASP, lined up by the atoms' potentials in each slab's middle, and followed to the interface along any field there.", "check_against_measurements": {"summary": "The valence offsets were compared with published measurements on 103 pairs, whatever face was measured, and the conduction offsets on 40, many of them derived from measured gaps. They were 0.91 and 0.93 eV off (root mean square). Half of the valence offsets were within 0.38 eV, but 19 missed by over 1 eV, and the worst by 3.9 eV. Sorted afterwards, those with a face that is said to be made neutral by a partly filled plane, or with a warning of a field, did no better than predicting no change, and those with a gap of over 6 eV were about 1.2 eV off. The work and the dipole are unchecked. About a fifth of the library was added after this comparison: most of its magnets, ordered alloys and semimetals, every crystal of over 24 atoms, and those with Pr, Nd or a noble gas.", "properties": {"valence offset": {"bar": "missed, with a mean error in a change of 0.92 eV, against a bar of 0.35 and 1.76 for predicting no change", "least_change_taken_as_resolved": "0.95 eV"}, "conduction offset": {"bar": "missed, with a mean error in a change of 0.70 eV, against a bar of 0.35 and 1.42 for predicting no change", "least_change_taken_as_resolved": "0.95 eV"}}}, "known_limit": "Our DFT code often warns that a k-mesh, which is shifted off Γ, lacks the crystal's symmetry. For 107 bulk crystals with that warning, the HSE06 gaps were within 0.1 eV of VASP's. Its effect on the slabs is untested.", "warnings": ["Nothing tests how far the two crystals would react in time, or whether this interface could be grown. Other faces, endings or oxygen contents can give very different values."], "caution": "Some of these results are doubtful; see the notes after them.", "substrate": {"formula": "LaN", "space_group": "Fm-3m", "lattice_lengths_A": [5.29, 5.29, 5.29], "face": "(100)", "cells_in_the_ending": 1, "outer_planes_before_relaxing": "LaN, LaN at 2.6 Å", "on_the_relaxed_bare_face": "each element's outermost atom lies at a depth of 0.0 Å for La and 0.2 Å for N", "hse06_gap_eV": 0.64, "r2scan_rvv10_gap_without_spin_orbit_coupling_eV": 0.13, "spin_orbit_coupling_included": true, "bare_ionisation_energy_eV": 3.41, "bare_electron_affinity_eV": 2.77}, "film": {"formula": "CdS", "space_group": "F-43m", "lattice_lengths_A": [5.862, 5.862, 5.862], "face": "(100)", "cells_in_the_ending": 2, "outer_planes_before_relaxing": "Cd, S₂ at 1.5 Å, Cd₂ at 2.9 Å", "on_the_relaxed_bare_face": "each element's outermost atom lies at a depth of 0.0 Å for Cd and 0.2 Å for S", "note": "The lattice lengths are the unstrained crystal's, and the bare levels the strained film's.", "hse06_gap_eV": 2.11, "r2scan_rvv10_gap_without_spin_orbit_coupling_eV": 1.5, "spin_orbit_coupling_included": true, "bare_ionisation_energy_eV": 6.23, "bare_electron_affinity_eV": 4.12}, "fit": "4 cells of CdS(100) on 5 of LaN(100), with [01-1] along [01-3], in 70.0 Å² and 154 atoms; the film is strained by +0.9% and +0.9% in the plane and −1.4% along its normal", "values": {"valence_offset_eV": -1.26, "conduction_offset_eV": 0.2, "work_of_separation_J_per_m2": 1.02, "shortest_distance_across_A": 2.2, "interface_dipole_eV": 1.55, "alignment": "straddling (type I), with the lower conduction edge in LaN and the higher valence edge in LaN"}, "standard_errors": {}, "definitions": {"valence_offset_eV": "The film's valence edge less the substrate's.", "conduction_offset_eV": "The film's conduction edge less the substrate's.", "work_of_separation_J_per_m2": "The energy to part the interface into two relaxed slabs, with the film still strained.", "shortest_distance_across_A": "The shortest distance between an atom of the substrate and one of the film.", "interface_dipole_eV": "How far joining raises the film's levels against the substrate's, from where a common vacuum level puts them."}, "search": ["the learned potential PET-MAD, with D3's dispersion, relaxed 32 placings of 2 pairs of endings, and has a work of separation of 1.09 J/m² for this one", "LaN ends, before relaxing and in one cell of its face, in LaN, LaN at 2.6 Å", "CdS(100) is made neutral by a partly filled outer plane, and ends, before relaxing and in 2 cells of its face, in Cd, S₂ at 1.5 Å, Cd₂ at 2.9 Å"], "other_endings": ["in the same DFT with CdS ending in S, Cd₂ at 1.5 Å, S₂ at 2.9 Å, which ranks 0.84 J/m² behind: valence offset −0.98 eV, conduction offset +0.49 eV, dipole +3.43 eV and work of separation 0.48 J/m², with a bare ionisation energy of 7.82 eV for CdS and S–La nearest across (its joined cell's furthest atom, of Cd, moved 0.63 Å; less sure, for next to no gap in the joined cell)"], "bonding": "shortest distance across 2.20 Å (Cd–N, the film's atom first); contacts within 1.17 times their covalent radii and 0.7 Å of both atoms' shortest: Cd–N 2.9 per nm² at 2.20–2.21 Å, S–La 8.6 per nm² at 3.08–3.51 Å", "structure": {"cell_A": [[3.741, 7.481, 0.0], [-7.481, 3.741, 0.0], [0.0, 0.0, 57.6]], "symbols": "La N La N La N La N La N La N La N La N La N La N La N La N La N La N La N La N La N La N La N La N La N La N La N La N La N La N La N La N La N La N La N La N La N La N La N La N La N La N La N La N La N La N La N La N La N Cd S S Cd Cd S S Cd Cd S S Cd Cd S S Cd Cd S S Cd Cd S S Cd Cd S S Cd Cd S S Cd Cd S S Cd Cd S S Cd Cd S S Cd Cd S S Cd Cd S S Cd Cd S S Cd Cd S S Cd Cd S S Cd", "substrate_atoms": 90, "positions_from_the_learned_potential_A": [[-3.74, 3.74, 6.7], [-1.88, 5.6, 6.8], [-1.87, 5.61, 9.23], [-3.74, 3.74, 9.15], [-3.74, 3.74, 11.82], [-1.87, 5.61, 11.82], [-1.87, 5.61, 14.47], [-3.74, 3.74, 14.47], [-3.74, 3.74, 17.11], [-1.87, 5.61, 17.11], [-1.87, 5.61, 19.76], [-3.74, 3.74, 19.76], [-3.74, 3.74, 22.4], [-1.87, 5.61, 22.4], [-1.84, 5.61, 24.95], [-3.74, 3.71, 25.05], [-3.64, 3.78, 27.54], [-2.04, 5.62, 27.31], [-3.74, 7.48, 6.7], [-1.88, 9.34, 6.8], [-1.87, 9.35, 9.23], [-3.74, 7.48, 9.15], [-3.74, 7.48, 11.82], [-1.87, 9.35, 11.82], [-1.87, 9.35, 14.47], [-3.74, 7.48, 14.47], [-3.74, 7.48, 17.11], [-1.87, 9.35, 17.11], [-1.87, 9.35, 19.76], [-3.74, 7.48, 19.76], [-3.74, 7.48, 22.4], [-1.87, 9.35, 22.4], [-1.89, 9.35, 25.03], [-3.76, 7.52, 25.0], [-3.74, 7.34, 27.57], [-1.87, 9.29, 27.52], [-7.48, 3.74, 6.7], [-5.62, 5.6, 6.8], [-5.61, 5.61, 9.23], [-0.0, 0.0, 9.15], [-7.48, 3.74, 11.82], [-5.61, 5.61, 11.82], [-5.61, 5.61, 14.47], [0.0, 0.0, 14.47], [0.0, 0.0, 17.11], [-5.61, 5.61, 17.11], [-5.61, 5.61, 19.76], [-7.48, 3.74, 19.76], [0.0, 0.0, 22.4], [-5.61, 5.61, 22.4], [-5.61, 5.61, 24.97], [-3.73, 11.2, 25.01], [-0.0, 0.12, 27.58], [-5.64, 5.62, 27.37], [0.0, 3.74, 6.7], [1.86, 5.6, 6.8], [1.87, 5.61, 9.23], [-0.0, 3.74, 9.15], [0.0, 3.74, 11.82], [1.87, 5.61, 11.82], [1.87, 5.61, 14.47], [-0.0, 3.74, 14.47], [-0.0, 3.74, 17.11], [1.87, 5.61, 17.11], [1.87, 5.61, 19.76], [0.0, 3.74, 19.76], [-0.0, 3.74, 22.4], [1.87, 5.61, 22.4], [1.89, 5.61, 25.03], [0.03, 3.77, 25.02], [-0.05, 3.66, 27.57], [1.85, 5.75, 27.54], [0.0, 7.48, 6.7], [-1.88, 1.86, 6.8], [-1.87, 1.87, 9.23], [-0.0, 7.48, 9.15], [0.0, 7.48, 11.82], [-1.87, 1.87, 11.82], [-1.87, 1.87, 14.47], [-0.0, 7.48, 14.47], [-0.0, 7.48, 17.11], [-1.87, 1.87, 17.11], [-1.87, 1.87, 19.76], [0.0, 7.48, 19.76], [-0.0, 7.48, 22.4], [-1.87, 1.87, 22.4], [-1.89, 1.85, 24.96], [-0.0, 7.48, 25.1], [-0.04, 7.45, 27.62], [-1.72, 1.98, 27.32], [-0.98, 0.83, 50.9], [0.06, 2.91, 50.71], [1.72, 6.23, 50.72], [-1.92, 3.63, 49.24], [-0.05, 7.37, 49.25], [-0.99, 5.5, 47.78], [-4.71, 7.36, 47.78], [-2.85, 6.43, 46.35], [0.89, 4.56, 46.35], [-0.05, 2.69, 44.91], [1.82, 6.43, 44.91], [-3.79, 9.23, 43.46], [-0.05, 7.36, 43.46], [-0.98, 5.49, 42.02], [-4.72, 7.36, 42.02], [-0.98, 0.82, 40.57], [0.89, 4.56, 40.57], [-0.05, 2.69, 39.13], [1.82, 6.43, 39.13], [-1.92, 3.62, 37.68], [-0.05, 7.36, 37.68], [-0.98, 5.49, 36.24], [-4.72, 7.36, 36.24], [-0.98, 0.82, 34.79], [0.89, 4.56, 34.79], [-0.07, 2.7, 33.29], [1.73, 6.46, 33.41], [-3.79, 9.22, 32.25], [-0.07, 7.33, 31.86], [-0.67, 5.4, 30.31], [-4.28, 7.31, 30.57], [1.8, 5.45, 29.74], [-2.85, 6.44, 50.9], [-1.81, 8.52, 50.71], [-3.89, 4.36, 50.72], [-3.79, 9.24, 49.24], [-5.66, 5.5, 49.25], [-6.6, 3.63, 47.78], [-2.84, 1.75, 47.78], [-0.98, 0.82, 46.35], [-4.72, 2.69, 46.35], [-1.92, 8.3, 44.91], [-3.79, 4.56, 44.91], [-1.92, 3.62, 43.46], [-5.66, 5.49, 43.46], [-6.59, 3.62, 42.02], [-2.85, 1.75, 42.02], [-2.85, 6.43, 40.57], [-4.72, 2.69, 40.57], [-1.92, 8.3, 39.13], [-3.79, 4.56, 39.13], [-3.79, 9.23, 37.68], [-5.66, 5.49, 37.68], [-6.59, 3.62, 36.24], [-2.85, 1.75, 36.24], [-2.85, 6.43, 34.79], [-4.72, 2.69, 34.79], [-1.83, 8.26, 33.41], [-3.77, 4.54, 33.27], [-1.91, 3.61, 31.77], [-5.66, 5.53, 31.84], [-7.1, 3.73, 30.62], [-3.12, 1.77, 30.33], [-1.79, 9.52, 29.74]], "relaxed_positions_A": [[-3.74, 3.74, 6.7], [-1.88, 5.6, 6.8], [-1.87, 5.61, 9.23], [-3.74, 3.74, 9.15], [-3.74, 3.74, 11.82], [-1.87, 5.61, 11.82], [-1.87, 5.61, 14.47], [-3.74, 3.74, 14.47], [-3.74, 3.74, 17.11], [-1.87, 5.61, 17.11], [-1.87, 5.61, 19.76], [-3.74, 3.74, 19.76], [-3.74, 3.74, 22.4], [-1.87, 5.61, 22.4], [-1.84, 5.61, 25.02], [-3.75, 3.69, 25.17], [-3.6, 3.77, 27.63], [-2.06, 5.63, 27.37], [-3.74, 7.48, 6.7], [-1.88, 9.34, 6.8], [-1.87, 9.35, 9.23], [-3.74, 7.48, 9.15], [-3.74, 7.48, 11.82], [-1.87, 9.35, 11.82], [-1.87, 9.35, 14.47], [-3.74, 7.48, 14.47], [-3.74, 7.48, 17.11], [-1.87, 9.35, 17.11], [-1.87, 9.35, 19.76], [-3.74, 7.48, 19.76], [-3.74, 7.48, 22.4], [-1.87, 9.35, 22.4], [-1.9, 9.35, 25.12], [-3.76, 7.53, 25.08], [-3.75, 7.33, 27.69], [-1.9, 9.28, 27.63], [-7.48, 3.74, 6.7], [-5.62, 5.6, 6.8], [-5.61, 5.61, 9.23], [-0.0, 0.0, 9.15], [-7.48, 3.74, 11.82], [-5.61, 5.61, 11.82], [-5.61, 5.61, 14.47], [0.0, 0.0, 14.47], [0.0, 0.0, 17.11], [-5.61, 5.61, 17.11], [-5.61, 5.61, 19.76], [-7.48, 3.74, 19.76], [0.0, 0.0, 22.4], [-5.61, 5.61, 22.4], [-5.61, 5.6, 25.04], [-3.73, 11.18, 25.11], [-0.0, 0.12, 27.7], [-5.68, 5.66, 27.42], [0.0, 3.74, 6.7], [1.86, 5.6, 6.8], [1.87, 5.61, 9.23], [-0.0, 3.74, 9.15], [0.0, 3.74, 11.82], [1.87, 5.61, 11.82], [1.87, 5.61, 14.47], [0.0, 3.74, 14.47], [0.0, 3.74, 17.11], [1.87, 5.61, 17.11], [1.87, 5.61, 19.76], [0.0, 3.74, 19.76], [0.0, 3.74, 22.4], [1.87, 5.61, 22.4], [1.89, 5.59, 25.12], [0.03, 3.78, 25.12], [-0.04, 3.64, 27.64], [1.87, 5.75, 27.64], [0.0, 7.48, 6.7], [-1.88, 1.86, 6.8], [-1.87, 1.87, 9.23], [-0.0, 7.48, 9.15], [0.0, 7.48, 11.82], [-1.87, 1.87, 11.82], [-1.87, 1.87, 14.47], [0.0, 7.48, 14.47], [0.0, 7.48, 17.11], [-1.87, 1.87, 17.11], [-1.87, 1.87, 19.76], [0.0, 7.48, 19.76], [0.0, 7.48, 22.4], [-1.87, 1.87, 22.4], [-1.9, 1.84, 25.04], [-0.01, 7.47, 25.24], [-0.05, 7.44, 27.71], [-1.73, 1.98, 27.38], [-0.97, 0.84, 51.05], [0.07, 2.93, 50.86], [1.73, 6.24, 50.86], [-1.92, 3.64, 49.39], [-0.04, 7.38, 49.39], [-0.99, 5.52, 47.93], [-4.7, 7.38, 47.93], [-2.85, 6.44, 46.5], [0.89, 4.57, 46.5], [-0.04, 2.7, 45.05], [1.83, 6.44, 45.05], [-3.78, 9.25, 43.61], [-0.04, 7.38, 43.61], [-0.98, 5.51, 42.16], [-4.72, 7.38, 42.16], [-0.98, 0.83, 40.72], [0.89, 4.57, 40.72], [-0.04, 2.7, 39.27], [1.83, 6.44, 39.27], [-1.91, 3.64, 37.83], [-0.04, 7.38, 37.83], [-0.98, 5.51, 36.39], [-4.72, 7.38, 36.39], [-0.98, 0.83, 34.94], [0.89, 4.57, 34.94], [-0.06, 2.72, 33.46], [1.75, 6.48, 33.56], [-3.78, 9.25, 32.37], [-0.07, 7.35, 32.0], [-0.69, 5.43, 30.46], [-4.28, 7.33, 30.72], [1.77, 5.44, 29.82], [-2.84, 6.45, 51.05], [-1.8, 8.54, 50.86], [-3.88, 4.37, 50.86], [-3.79, 9.25, 49.39], [-5.65, 5.51, 49.39], [-6.6, 3.65, 47.93], [-2.83, 1.76, 47.93], [-0.98, 0.83, 46.5], [-4.72, 2.7, 46.5], [-1.91, 8.31, 45.05], [-3.78, 4.57, 45.05], [-1.91, 3.64, 43.61], [-5.65, 5.51, 43.61], [-6.59, 3.64, 42.16], [-2.85, 1.77, 42.16], [-2.85, 6.44, 40.72], [-4.72, 2.7, 40.72], [-1.91, 8.31, 39.27], [-3.78, 4.57, 39.27], [-3.78, 9.25, 37.83], [-5.65, 5.51, 37.83], [-6.59, 3.64, 36.39], [-2.85, 1.77, 36.39], [-2.85, 6.44, 34.94], [-4.72, 2.7, 34.94], [-1.83, 8.28, 33.56], [-3.76, 4.56, 33.44], [-1.9, 3.62, 31.9], [-5.64, 5.55, 32.0], [-7.04, 3.75, 30.76], [-3.09, 1.78, 30.47], [-1.76, 9.52, 29.82]], "largest_force_eV_per_A": 0.031}, "notes_on_the_results": {"warnings": ["CdS's bare levels, and so the dipole, are those of its partly filled plane, and may be far from a real surface's. So may the line-up, where the crystals hardly bond.", "The joined cell has rearranged, moving an atom of Cd in CdS by 1.4 Å, and another search could end elsewhere.", "Alone, the slab of CdS has rearranged, moving an atom of Cd by 1.2 Å. Its bare levels are that slab's, and the work is measured against it."]}, "run_times": ["structure search with the learned potential PET-MAD and D3 (154 atoms): 257 s on 16 vCPUs (Intel Xeon).", "r²SCAN+rVV10 potentials and edges of a bulk crystal in our DFT code, 2 runs (2 atoms): 3 to 13 s each on 16 vCPUs (AMD EPYC, Intel Xeon).", "HSE06 band edges of a bulk crystal in our DFT code, 2 runs (2 atoms): 4 to 7 s each on 16 vCPUs (AMD EPYC, Intel Xeon).", "r²SCAN+rVV10 relaxation of a slab in our DFT code, 6 runs (64 to 154 atoms): 32 to 3,722 s each on 16 vCPUs (Intel Xeon).", "r²SCAN+rVV10 single point of a slab in our DFT code, 4 runs (64 to 154 atoms): 253 to 794 s each on 16 vCPUs (Intel Xeon).", "r²SCAN+rVV10 single point of a slab in our DFT code (154 atoms): 470 s on 60 vCPUs (Intel Xeon)."]}